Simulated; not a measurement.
{"material": "amorphous As₂₇Te₆₄.₂Se₈.₈", "family": "chalcogenide glasses", "design": {"Ge": 0, "As": 27, "Sb": 0, "Si": 0, "Ga": 0, "chalcogens": {"Te": 88, "Se": 12}}, "nominal_atomic_percent": {"As": 27, "Te": 64.24, "Se": 8.76}, "method": "One small cell of this glass, which a learned potential quenched from the melt. r²SCAN-D3 in the DFT code relaxed the atoms without spin, in a cell whose volume the potential had set, and HSE06 was run on the result. A gap lies between a cell's highest filled and lowest empty levels at Γ. The gap without tail states leaves about four orbitals per hundred atoms out of each band. The formation energy is from the elements' crystals, with no correction. The quench is many orders of magnitude faster than any real melt's, and the glass has no hydrogen or pores, so a deposited film may be denser or lighter. This composition may crystallise or unmix when it is really melted. In tests r²SCAN-D3 lowered the potential's resting cells by 20 to 75 meV/atom, so the potential's structures are approximate.", "check_against_measurements": "None of these values has been checked against measurements.", "atoms_in_the_cell": {"As": 22, "Se": 7, "Te": 52}, "shows_crystalline_order": false, "formation_energy_ev_per_atom": 0.103, "r2scan_gap_ev": 0.58, "r2scan_gap_without_tail_states_ev": 1.043, "hse06_gap_ev": 0.861, "hse06_gap_without_tail_states_ev": 1.385, "relaxation": {"converged": true, "steps": 40, "energy_change_ev": -4.587, "largest_force_left_ev_per_angstrom": 0.045}, "structure_from_the_learned_potential": {"cubic_cell_side_angstrom": 13.93, "positions_angstrom": {"As": [[6.745, 12.253, 6.609], [4.511, 4.001, 10.998], [1.507, 7.868, 3.677], [11.303, 6.653, 7.62], [11.642, 12.928, 0.824], [9.533, 0.822, 2.8], [4.309, 9.318, 4.884], [0.198, 7.977, 12.772], [8.821, 13.571, 6.25], [12.194, 3.763, 3.135], [5.449, 5.291, 2.447], [7.851, 1.222, 4.59], [2.386, 13.765, 8.201], [2.45, 12.868, 4.514], [8.869, 1.075, 8.319], [11.33, 12.08, 8.01], [8.018, 10.335, 7.535], [0.568, 6.412, 9.448], [10.126, 9.191, 5.073], [2.67, 10.891, 6.025], [6.115, 13.717, 3.441], [13.725, 6.294, 7.076]], "Se": [[11.313, 9.005, 7.167], [6.277, 4.977, 12.351], [7.557, 6.254, 1.704], [6.737, 11.51, 4.314], [3.35, 9.08, 2.668], [9.928, 8.514, 13.138], [13.317, 3.933, 7.005]], "Te": [[8.264, 5.091, 8.613], [11.995, 3.581, 9.773], [11.741, 0.751, 8.562], [6.11, 7.476, 11.827], [7.718, 11.362, 9.948], [10.504, 11.413, 10.4], [2.88, 2.222, 1.791], [3.598, 0.783, 12.083], [3.036, 7.133, 5.703], [0.021, 1.59, 0.978], [13.675, 10.673, 8.85], [5.919, 8.774, 7.786], [9.461, 3.765, 10.88], [10.235, 0.117, 12.805], [9.224, 3.219, 6.795], [1.929, 8.731, 9.274], [3.512, 13.222, 0.479], [7.788, 11.72, 13.604], [13.726, 9.46, 0.974], [2.326, 4.705, 12.404], [9.852, 11.161, 1.733], [11.005, 11.57, 4.384], [1.987, 2.258, 9.168], [0.559, 4.019, 4.472], [6.403, 0.519, 11.486], [4.392, 0.531, 5.32], [5.749, 2.796, 1.619], [5.9, 10.055, 0.806], [12.035, 7.088, 10.122], [0.949, 12.732, 10.196], [11.67, 7.71, 3.477], [8.788, 7.733, 10.949], [7.6, 6.813, 5.726], [13.235, 11.543, 13.166], [11.654, 1.43, 4.236], [0.612, 1.674, 12.235], [10.526, 6.226, 0.224], [3.733, 10.729, 13.077], [0.679, 13.926, 6.186], [6.106, 1.335, 8.887], [3.383, 3.683, 7.237], [0.454, 9.934, 4.999], [10.553, 5.39, 4.504], [11.158, 2.642, 13.542], [4.633, 10.478, 9.604], [8.998, 3.046, 1.49], [2.152, 4.908, 2.265], [7.37, 8.338, 3.18], [13.234, 5.652, 13.641], [6.027, 4.652, 4.95], [4.203, 5.707, 8.966], [2.824, 7.407, 12.946]]}}, "structure_relaxed_by_dft": {"cubic_cell_side_angstrom": 13.93, "positions_angstrom": {"As": [[6.654, 12.496, 6.839], [5.072, 3.709, 11.162], [1.471, 8.041, 3.68], [11.485, 6.723, 7.126], [11.46, 13.061, 0.994], [9.189, 1.207, 2.841], [4.415, 9.18, 4.895], [0.584, 8.355, 12.857], [8.591, 13.904, 6.349], [12.888, 2.508, 2.682], [5.309, 5.252, 1.925], [7.408, 1.244, 4.572], [2.672, 13.822, 8.117], [2.198, 12.108, 4.732], [8.456, 1.475, 8.349], [11.667, 12.549, 9.07], [8.257, 10.935, 7.817], [0.807, 5.73, 8.619], [9.989, 9.256, 5.088], [2.884, 10.461, 6.46], [6.103, 13.367, 3.42], [13.851, 6.329, 6.384]], "Se": [[11.067, 9.073, 7.264], [6.715, 4.919, 12.227], [7.204, 6.559, 1.019], [6.902, 11.473, 4.658], [3.112, 9.576, 2.855], [9.615, 8.481, 12.938], [13.037, 4.023, 6.327]], "Te": [[8.376, 5.51, 8.686], [11.944, 3.928, 9.794], [12.806, 0.845, 9.869], [5.833, 7.67, 11.452], [7.996, 12.082, 10.158], [10.525, 11.324, 11.027], [2.816, 1.955, 2.311], [2.651, 0.915, 12.222], [3.389, 6.762, 5.029], [0.374, 0.408, 1.917], [13.662, 10.8, 9.014], [6.418, 9.007, 7.902], [9.368, 4.055, 10.89], [10.087, 0.412, 13.025], [8.725, 3.529, 6.771], [2.291, 7.806, 9.275], [3.403, 13.173, 0.376], [7.586, 12.582, 13.683], [13.505, 9.347, 1.126], [2.622, 4.695, 12.628], [9.584, 11.464, 1.895], [11.488, 11.164, 4.123], [2.048, 2.269, 9.156], [0.793, 3.291, 4.455], [5.944, 1.137, 11.594], [4.04, 0.158, 4.904], [5.797, 2.772, 1.257], [6.278, 10.138, 0.043], [12.17, 6.78, 9.692], [1.733, 12.242, 10.137], [11.389, 7.535, 3.649], [8.481, 8.174, 10.637], [7.491, 6.891, 5.144], [13.276, 11.678, 13.479], [11.248, 1.351, 4.461], [13.687, 0.944, 12.62], [10.898, 6.514, 0.051], [3.621, 10.632, 13.153], [0.74, 13.598, 6.383], [5.855, 1.606, 8.857], [2.967, 4.24, 7.342], [0.575, 9.489, 5.743], [10.895, 4.788, 3.974], [10.671, 3.064, 13.79], [4.893, 10.031, 10.003], [8.834, 3.781, 2.119], [1.715, 4.325, 1.434], [6.941, 8.396, 2.743], [13.317, 5.978, 12.788], [6.47, 4.484, 4.183], [4.545, 6.097, 9.194], [2.99, 7.408, 13.5]]}}, "run_times": ["a learned potential's quench at 0.5 K/ps in LAMMPS, 4 melts to a run, 4 runs (400 atoms): 4,022 to 5,365 s each on 4 vCPUs (AMD EPYC, Intel Xeon).", "a learned potential's quench of 6 small cells in LAMMPS (81 atoms): 199 s on 4 vCPUs (AMD EPYC).", "r²SCAN-D3 relaxation, 6 runs (81 atoms): 356 to 1,059 s each on 16 vCPUs (AMD EPYC, Intel Xeon).", "r²SCAN-D3 single point, 6 runs (81 atoms): 9 to 55 s each on 16 vCPUs (AMD EPYC, Intel Xeon).", "HSE06 single point, 6 runs (81 atoms): 30 to 94 s each on 16 vCPUs (AMD EPYC, Intel Xeon)."]}